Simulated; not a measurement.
{"material": "P4₂/mnm MnF₂(100) on I4/mmm Ba₂ZrS₄(001)", "family": "junctions of semiconductors and insulators", "design": {"substrate": "Ba2ZrS4", "film": "MnF2", "fit": 1}, "method": "One abrupt interface between two stoichiometric slabs in vacuum, at 0 K, with the film strained to the substrate. Indices are on the axes of each space group's standard setting. Each crystal was relaxed beforehand in r²SCAN+rVV10 in VASP. The learned potential PET-MAD ranked its faces and endings, and with D3 chose the arrangement, and but for magnetic metals and some other magnets set the film's thinning and inner displacements and each slab's far face, which DFT holds as they are. r²SCAN+rVV10 in our DFT code (PAW, 480 eV, dipole correction) relaxed up to 6 Å on each side of the interface, and the same atoms of each slab alone, for up to three pairs of endings. The values are those of the pair with the highest work of separation less the cost of its two cuts, which is the potential's less what the bare slabs gain in DFT. Band edges are those of the unstrained bulk crystals in HSE06, plus any spin–orbit shift from r²SCAN in VASP, lined up by the atoms' potentials in each slab's middle, and followed to the interface along any field there.", "check_against_measurements": {"summary": "The valence offsets were compared with published measurements on 103 pairs, whatever face was measured, and the conduction offsets on 40, many of them derived from measured gaps. They were 0.91 and 0.93 eV off (root mean square). Half of the valence offsets were within 0.38 eV, but 19 missed by over 1 eV, and the worst by 3.9 eV. Sorted afterwards, those with a face that is said to be made neutral by a partly filled plane, or with a warning of a field, did no better than predicting no change, and those with a gap of over 6 eV were about 1.2 eV off. The work and the dipole are unchecked. About a fifth of the library was added after this comparison: most of its magnets, ordered alloys and semimetals, every crystal of over 24 atoms, and those with Pr, Nd or a noble gas.", "properties": {"valence offset": {"bar": "missed, with a mean error in a change of 0.92 eV, against a bar of 0.35 and 1.76 for predicting no change", "least_change_taken_as_resolved": "0.95 eV"}, "conduction offset": {"bar": "missed, with a mean error in a change of 0.70 eV, against a bar of 0.35 and 1.42 for predicting no change", "least_change_taken_as_resolved": "0.95 eV"}}}, "known_limit": "Our DFT code often warns that a k-mesh, which is shifted off Γ, lacks the crystal's symmetry. For 107 bulk crystals with that warning, the HSE06 gaps were within 0.1 eV of VASP's. Its effect on the slabs is untested.", "warnings": ["HSE06 can miss a magnet's gap by over 1 eV. It makes those of iron(III)'s and chromium(III)'s oxides too wide, and those of manganese(II)'s compounds too narrow.", "Nothing tests how far the two crystals would react in time, or whether this interface could be grown. Other faces, endings or oxygen contents can give very different values."], "substrate": {"formula": "Ba2ZrS4", "space_group": "I4/mmm", "lattice_lengths_A": [4.958, 4.958, 15.764], "face": "(001)", "cells_in_the_ending": 1, "outer_planes_before_relaxing": "S, Ba at 0.3 Å, ZrS₂ at 2.6 Å", "on_the_relaxed_bare_face": "each element's outermost atom lies at a depth of 0.0 Å for S, 0.4 Å for Ba and 2.5 Å for Zr", "hse06_gap_eV": 1.36, "r2scan_rvv10_gap_without_spin_orbit_coupling_eV": 0.9, "spin_orbit_coupling_included": true, "bare_ionisation_energy_eV": 4.93, "bare_electron_affinity_eV": 3.57}, "film": {"formula": "MnF2", "space_group": "P4_2/mnm", "lattice_lengths_A": [4.835, 4.835, 3.29], "face": "(100)", "cells_in_the_ending": 1, "outer_planes_before_relaxing": "F, Mn at 0.9 Å, F at 1.9 Å, F at 2.4 Å", "on_the_relaxed_bare_face": "each element's outermost atom lies at a depth of 0.0 Å for F and 0.9 Å for Mn", "space_group_note": "The group is that without the spins. The cell was relaxed in a magnetic order of lower symmetry.", "note": "The lattice lengths are the unstrained crystal's, and the bare levels the strained film's.", "hse06_gap_eV": 4.82, "r2scan_rvv10_gap_without_spin_orbit_coupling_eV": 2.88, "spin_orbit_coupling_included": false, "bare_ionisation_energy_eV": 7.53, "bare_electron_affinity_eV": 2.72}, "fit": "3 cells of MnF₂(100) on 2 of Ba₂ZrS₄(001), with [010] along [010], in 49.2 Å² and 114 atoms; the film is strained by +2.5% and +0.5% in the plane and −1.7% along its normal", "values": {"valence_offset_eV": -0.89, "conduction_offset_eV": 2.57, "work_of_separation_J_per_m2": 0.95, "shortest_distance_across_A": 2.47, "interface_dipole_eV": 1.71, "alignment": "straddling (type I), with the lower conduction edge in Ba₂ZrS₄ and the higher valence edge in Ba₂ZrS₄"}, "standard_errors": {}, "definitions": {"valence_offset_eV": "The film's valence edge less the substrate's.", "conduction_offset_eV": "The film's conduction edge less the substrate's.", "work_of_separation_J_per_m2": "The energy to part the interface into two relaxed slabs, with the film still strained.", "shortest_distance_across_A": "The shortest distance between an atom of the substrate and one of the film.", "interface_dipole_eV": "How far joining raises the film's levels against the substrate's, from where a common vacuum level puts them."}, "search": ["the learned potential PET-MAD, with D3's dispersion, relaxed 32 placings, and has a work of separation of 0.95 J/m² for this one", "Ba₂ZrS₄ ends, before relaxing and in one cell of its face, in S, Ba at 0.3 Å, ZrS₂ at 2.6 Å", "MnF₂ ends, before relaxing and in one cell of its face, in F, Mn at 0.9 Å, F at 1.9 Å, F at 2.4 Å", "the potential has no spin, and was given Zn in place of Mn", "in the search, magnetic MnF₂ kept its bulk's structure throughout"], "other_endings": [], "bonding": "shortest distance across 2.47 Å (F–Ba, the film's atom first); contacts within 1.17 times their covalent radii and 0.7 Å of both atoms' shortest: F–Ba 6.1 per nm² at 2.47–2.61 Å, Mn–S 4.1 per nm² at 2.53 Å", "magnetism": ["bulk MnF₂ is antiferromagnetic, with 4.6 µB on Mn, which came lowest from 7 collinear starts in VASP's r²SCAN before it was relaxed, by 15 meV for each magnetic atom; longer and non-collinear orders weren't tried, and the real crystal's may differ", "in our DFT code's spheres, which differ from VASP's, its magnetic atoms nearest the interface have 4.0 to 4.2 µB on Mn, against 4.1 µB on Mn at the bare face; inside the slab they have 4.2 µB on Mn", "MnF₂'s cells are counted as magnetic ones, and its slab's moments needn't cancel", "with spins started as in the bulk, the joined cell has 0.0 µB, and its parts 0.0"], "moments_of_the_structures_atoms_bohr_magnetons": [-0.0, 0.0, 0.0, -0.0, -0.0, 0.0, -0.0, -0.0, 0.0, 0.0, 0.0, 0.0, 0.0, 0.0, 0.0, 0.0, 0.01, 0.0, 0.0, 0.0, 0.02, -0.0, 0.0, 0.0, 0.0, 0.0, 0.0, -0.0, 0.0, 0.0, 0.0, 0.0, 0.0, 0.0, 0.0, 0.0, 0.0, 0.01, 0.0, 0.0, 0.0, 0.02, -0.07, -4.19, -0.02, 0.02, 4.21, 0.03, -0.03, -4.21, -0.03, 0.03, 4.21, 0.03, -0.03, -4.21, -0.03, 0.03, 4.19, 0.03, -0.02, -4.18, -0.0, 0.03, 4.05, 0.07, -0.07, -4.19, -0.02, 0.02, 4.21, 0.03, -0.03, -4.21, -0.03, 0.03, 4.21, 0.03, -0.03, -4.21, -0.03, 0.03, 4.21, 0.03, -0.03, -4.24, -0.03, 0.02, 4.2, 0.06, -0.07, -4.19, -0.02, 0.02, 4.21, 0.03, -0.03, -4.21, -0.03, 0.03, 4.21, 0.03, -0.03, -4.21, -0.03, 0.03, 4.21, 0.03, -0.03, -4.18, -0.03, 0.03, 4.2, 0.07], "structure": {"cell_A": [[4.958, 0.0, 0.0], [0.0, 9.917, 0.0], [0.0, 0.0, 56.0]], "symbols": "S Ba Zr S S Ba S S Ba Zr S S Ba S S Ba Zr S S Ba S S Ba Zr S S Ba S S Ba Zr S S Ba S S Ba Zr S S Ba S F Mn F F Mn F F Mn F F Mn F F Mn F F Mn F F Mn F F Mn F F Mn F F Mn F F Mn F F Mn F F Mn F F Mn F F Mn F F Mn F F Mn F F Mn F F Mn F F Mn F F Mn F F Mn F F Mn F F Mn F", "substrate_atoms": 42, "positions_from_the_learned_potential_A": [[4.95, 4.95, 7.48], [2.49, 2.48, 7.91], [0.0, 4.96, 10.01], [2.48, 4.96, 10.05], [0.01, 2.48, 10.05], [2.48, 2.48, 12.28], [0.0, 0.0, 12.63], [2.48, 2.48, 15.35], [0.0, 0.0, 15.69], [2.48, 2.48, 17.93], [4.96, 2.48, 17.93], [2.48, 4.96, 17.93], [4.96, 4.96, 20.17], [2.48, 2.48, 20.51], [4.96, 4.96, 23.23], [2.48, 2.48, 23.58], [4.94, 0.01, 25.9], [2.47, 9.85, 25.74], [4.92, 2.48, 25.61], [2.43, 2.49, 27.71], [0.18, 0.28, 28.4], [4.95, 9.91, 7.48], [2.49, 7.44, 7.91], [0.0, 9.91, 10.01], [2.48, 9.91, 10.05], [0.01, 7.44, 10.05], [2.48, 7.44, 12.28], [0.0, 4.96, 12.63], [2.48, 7.44, 15.35], [0.0, 4.96, 15.69], [2.48, 7.44, 17.93], [4.96, 7.44, 17.93], [2.48, 9.92, 17.93], [4.96, 9.92, 20.17], [2.48, 7.44, 20.51], [4.96, 9.92, 23.23], [2.48, 7.44, 23.58], [4.93, 4.94, 25.89], [2.47, 5.03, 25.73], [4.88, 7.43, 25.96], [2.29, 7.42, 28.04], [0.18, 4.68, 28.39], [0.57, 7.41, 48.52], [1.54, 9.06, 47.59], [2.51, 7.41, 46.66], [0.03, 9.06, 46.15], [4.02, 7.41, 45.21], [3.05, 9.06, 44.28], [0.57, 7.41, 43.77], [1.54, 9.06, 42.84], [2.51, 7.41, 41.91], [0.03, 9.06, 41.39], [4.02, 7.41, 40.46], [3.05, 9.06, 39.53], [0.57, 7.41, 39.01], [1.54, 9.06, 38.08], [2.51, 7.41, 37.15], [0.03, 9.06, 36.64], [4.02, 7.41, 35.71], [3.05, 9.06, 34.77], [0.57, 7.41, 34.26], [1.54, 9.06, 33.33], [2.51, 7.41, 32.4], [0.03, 9.06, 31.88], [4.02, 7.41, 30.95], [3.05, 9.06, 30.02], [0.57, 0.79, 48.52], [1.54, 2.45, 47.59], [2.51, 0.79, 46.66], [0.03, 2.45, 46.15], [4.02, 0.79, 45.21], [3.05, 2.45, 44.28], [0.57, 0.79, 43.77], [1.54, 2.45, 42.84], [2.51, 0.79, 41.91], [0.03, 2.45, 41.39], [4.02, 0.79, 40.46], [3.05, 2.45, 39.53], [0.57, 0.79, 39.01], [1.54, 2.45, 38.08], [2.51, 0.79, 37.15], [0.03, 2.45, 36.64], [4.02, 0.79, 35.71], [3.05, 2.45, 34.77], [0.57, 0.79, 34.26], [1.54, 2.45, 33.33], [2.51, 0.79, 32.4], [0.03, 2.45, 31.88], [4.02, 0.79, 30.95], [3.05, 2.45, 30.02], [0.57, 4.1, 48.52], [1.54, 5.75, 47.59], [2.51, 4.1, 46.66], [0.03, 5.75, 46.15], [4.02, 4.1, 45.21], [3.05, 5.75, 44.28], [0.57, 4.1, 43.77], [1.54, 5.75, 42.84], [2.51, 4.1, 41.91], [0.03, 5.75, 41.39], [4.02, 4.1, 40.46], [3.05, 5.75, 39.53], [0.57, 4.1, 39.01], [1.54, 5.75, 38.08], [2.51, 4.1, 37.15], [0.03, 5.75, 36.64], [4.02, 4.1, 35.71], [3.05, 5.75, 34.77], [0.57, 4.1, 34.26], [1.54, 5.75, 33.33], [2.51, 4.1, 32.4], [0.03, 5.75, 31.88], [4.02, 4.1, 30.95], [3.05, 5.75, 30.02]], "relaxed_positions_A": [[4.95, 4.95, 7.48], [2.49, 2.48, 7.91], [0.0, 4.96, 10.01], [2.48, 4.96, 10.05], [0.01, 2.48, 10.05], [2.48, 2.48, 12.28], [0.0, 0.0, 12.63], [2.48, 2.48, 15.35], [0.0, 0.0, 15.69], [2.48, 2.48, 17.93], [4.96, 2.48, 17.93], [2.48, 4.96, 17.93], [4.96, 4.96, 20.17], [2.48, 2.48, 20.51], [4.96, 4.96, 23.23], [2.48, 2.48, 23.58], [4.92, 0.0, 25.83], [2.45, 9.87, 25.8], [4.9, 2.48, 25.67], [2.38, 2.48, 27.85], [0.08, 0.22, 28.4], [4.95, 9.91, 7.48], [2.49, 7.44, 7.91], [0.0, 9.91, 10.01], [2.48, 9.91, 10.05], [0.01, 7.44, 10.05], [2.48, 7.44, 12.28], [0.0, 4.96, 12.63], [2.48, 7.44, 15.35], [0.0, 4.96, 15.69], [2.48, 7.44, 17.93], [4.96, 7.44, 17.93], [2.48, 9.92, 17.93], [4.96, 9.92, 20.17], [2.48, 7.44, 20.51], [4.96, 9.92, 23.23], [2.48, 7.44, 23.58], [4.92, 4.95, 25.82], [2.45, 5.0, 25.8], [4.89, 7.43, 25.95], [2.33, 7.43, 28.18], [0.08, 4.73, 28.4], [0.67, 7.42, 48.41], [1.64, 9.07, 47.48], [2.61, 7.42, 46.54], [0.13, 9.07, 46.03], [4.12, 7.42, 45.1], [3.15, 9.07, 44.17], [0.67, 7.42, 43.65], [1.64, 9.07, 42.72], [2.61, 7.42, 41.79], [0.13, 9.07, 41.28], [4.12, 7.42, 40.34], [3.15, 9.07, 39.41], [0.67, 7.42, 38.9], [1.64, 9.07, 37.97], [2.61, 7.42, 37.03], [0.13, 9.07, 36.52], [4.12, 7.42, 35.59], [3.09, 9.09, 34.77], [0.51, 7.42, 34.02], [1.64, 9.14, 33.3], [2.7, 7.42, 32.68], [0.28, 9.11, 31.72], [4.14, 7.42, 31.31], [3.01, 8.81, 30.28], [0.67, 0.81, 48.41], [1.64, 2.46, 47.48], [2.61, 0.81, 46.54], [0.13, 2.46, 46.03], [4.12, 0.81, 45.1], [3.15, 2.46, 44.17], [0.67, 0.81, 43.65], [1.64, 2.46, 42.72], [2.61, 0.81, 41.79], [0.13, 2.46, 41.28], [4.12, 0.81, 40.34], [3.15, 2.46, 39.41], [0.67, 0.81, 38.9], [1.64, 2.46, 37.97], [2.61, 0.81, 37.03], [0.13, 2.46, 36.52], [4.12, 0.81, 35.59], [3.13, 2.46, 34.66], [0.66, 0.87, 34.09], [1.73, 2.46, 33.07], [2.77, 0.75, 32.34], [0.29, 2.46, 31.53], [4.14, 0.73, 30.7], [3.01, 2.47, 30.24], [0.67, 4.11, 48.41], [1.64, 5.76, 47.48], [2.61, 4.11, 46.54], [0.13, 5.76, 46.03], [4.12, 4.11, 45.1], [3.15, 5.76, 44.17], [0.67, 4.11, 43.65], [1.64, 5.76, 42.72], [2.61, 4.11, 41.79], [0.13, 5.76, 41.28], [4.12, 4.11, 40.34], [3.15, 5.76, 39.41], [0.67, 4.11, 38.9], [1.64, 5.76, 37.97], [2.61, 4.11, 37.03], [0.13, 5.76, 36.52], [4.12, 4.11, 35.59], [3.09, 5.74, 34.77], [0.66, 4.05, 34.09], [1.64, 5.7, 33.3], [2.77, 4.17, 32.35], [0.28, 5.73, 31.72], [4.14, 4.2, 30.71], [3.01, 6.04, 30.28]], "largest_force_eV_per_A": 0.076}, "run_times": ["structure search with the learned potential PET-MAD and D3 (114 atoms): 135 s on 16 vCPUs (AMD EPYC).", "r²SCAN+rVV10 potentials and edges of a bulk crystal in our DFT code, 2 runs (6 to 7 atoms): 6 to 7 s each on 16 vCPUs (AMD EPYC).", "HSE06 band edges of a bulk crystal in our DFT code, 2 runs (6 to 7 atoms): 10 to 20 s each on 16 vCPUs (AMD EPYC, Intel Xeon).", "r²SCAN+rVV10 relaxation of a slab in our DFT code, 3 runs (42 to 114 atoms): 16 to 1,192 s each on 16 vCPUs (AMD EPYC).", "r²SCAN+rVV10 single point of a slab in our DFT code, 3 runs (42 to 114 atoms): 12 to 122 s each on 16 vCPUs (AMD EPYC)."]}